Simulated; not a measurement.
{"series": "Thermal ALD on γ-TiAl(110) from Ti(N(CH3)2)2Cl2", "what_changes": "the co-reactant", "about": "These values are gathered from the members' own records, and the series may have further members that aren't given here. A pair of members is compared in the methods that have both. The methods disagree on it if two put it in opposite orders, each by more than any stated margin, and it's otherwise too close to tell if one is within that margin. Signs are counted likewise. A percentage is null where the mean size is within the margin. Agreement between methods doesn't show that they're right.", "quantities": [{"quantity": "the width of the film's window of self-limited growth up to 400 °C, in K (25 for each temperature in it)", "methods_and_checks": ["Our own mean-field simulations of thermal ALD on one face of the film, every 25 °C from 50 to 650 °C, with rate constants from plane-wave DFT: rev-vdW-DF2's structures and vibrations, and each functional's single points. Doses are 10 Pa of the precursor for 2 s and 100 Pa of each co-reactant for 10 s. optB88-vdW is close kin to rev-vdW-DF2, and RPBE has no dispersion, which can give a molecule a false barrier to landing. The model has only the film's own surface and buries free carbon only where a quantity says so, so it can miss the decomposition that ends a real window. It assumes that by-products never return, so that an uphill cycle can run, that a dose of Si or B limits itself, and that just one layer of a compound film can react in a cycle, and mixes freely. It also assumes that H and a co-reactant's own species don't crowd the precursor's, though in DFT's layers they do. Many windows rest on that, so a note gives rev-vdW-DF2's value with shared crowding where it differs. Each cycle has its own list of steps, whose choice can change a carbon-bearing precursor's growth hundreds of times, and decide whether there is any. A full layer can jam, since a step's products need their whole size in it, which can give a false lack of growth. Growth can be very sensitive to those sizes: making one residue 7% smaller cut one cycle's a hundredfold, and giving fragments that differ only in H their own sizes, in place of one, moved some onsets by over 200 K, in several functionals alike. Growth counts as the film's where it's near its composition, the precursor doesn't go on depositing with its residues, and no one foreign solid stays favoured, with over one atom a nm² of its foreign elements on the face, through all the doses (in unlimited growth, the precursor's) of the last cycle, or of most of the last ones where they swing. One usually is after some dose, so a real film may be impure. Growth doesn't count as self-limited where a longer dose of the precursor, or of a co-reactant with Al or Zn, was found to raise the deposit steeply, to several layers. All four functionals put every checked deposition from a halide, a carbonyl or RuO4 too far uphill, by about half of its enthalpy's mean size, so a lack of growth, or etching, may be false even where they agree. This model missed our pass mark against published processes (70% of each outcome right, and temperatures within 50 K, better than guessing their median and 75% in order). So did an earlier version, whose cases guided its changes. It ran at its own doses, on flat faces, and is fitted to no case, but wasn't built blind to any. Growth counted, self-limited or not, at any temperature that the paper tried, unless one foreign solid stayed favoured. The figures are rev-vdW-DF2's. Its new cases are too few for a pass. Of 6 processes that grew the metal, it grew it in 3, but all of those are just old cases with one more dose. In 6 that grew an oxide or a nitride, it grew no metal, but nothing else either. For 7 precursors, its temperatures of decomposition were a mean 219 K from the published ones (42% of the absolute temperature; +162 K with its sign), or 120 K (23%; +40 K) if their carbon can become graphite, against 85 K for guessing their median. Many of the published ones are only upper bounds, and one is disputed. On the old cases, which are no test of the changes, it grew the metal in 19 of the 24 that did (RPBE in 4, and rev-vdW-DF2 in 2 if every adsorbate crowds every other), and wrongly in 3 of the 11 that didn't. It was off by 78 K (16%; +58 K) in 18 lowest reported temperatures of growth, against 47 K for guessing, and by 267 K (50%; +255 K) in 8 of decomposition, or 126 K (24%; +37 K) with graphite, against 86 K. Temperatures outside 50 to 650 °C count as those ends, and without graphite 9 of the 15 precursors didn't decompose below 650 °C. Most of the processes that grew the metal burn the ligands of Ru, Rh or Ir, and none confirms the model's growth from a chloride, or of a silicide or an aluminide. The model also missed our pass mark on published processes for Co, Cu, Ni, Pt, W and four nitrides, with no silicide or aluminide among them. They were listed beforehand, but the model was then changed after runs on closely related cycles, and a few weren't calculated. In rev-vdW-DF2 it grew the metal in 13 of 15 that did (7 if every adsorbate crowds every other, and 4 in RPBE), though two of those were only a Cu precursor's own decomposition. The count stayed at 13 until more of nitrogen's steps were added, which made it 14, but that came after these results had been seen, so the gain is no test. It grew the metal in just 2 of 12 more that had been set aside as poorer tests. It grew a conducting nitride in 2 of 10 that did, and only from 450 °C. Of 28 that gave an oxide, another nitride or nothing, it wrongly grew the conductor in 11 (4 with that crowding), and nothing in 14. With O₂ or O₃ as the only co-reactant, all 12 processes of Co, Cu, Ni and W really gave oxides, but it gave the metal in 7. It was off by a mean 122 K (23% of the absolute temperature; +89 K with its sign) in 11 lowest reported temperatures of growth, most of all on the nitrides, against 79 K for guessing their median. In 11 temperatures of decomposition, many only bounds and none on Cu or Ni, it was off by 264 K (51%; +264 K), or 135 K (26%; +84 K) with graphite, against 66 K. Those figures count as 650 °C the 2 that didn't grow below that, and the 7 that didn't decompose (1 with graphite)."], "members": [{"member": "Al(C2H5)3", "note": "Any metal from the precursor by itself grows at this compound face's rates, though it would soon cover the face, so such growth may be false. The precursor's carbon has no sink in the model's main runs, so any that stays shuts the face, and limits the growth by assumption. A lack of deposition by the precursor alone, or a window's upper end, is therefore no sign that it's stable. In the other limit, if its carbon can also become graphite with no barrier, which may be too easy, the precursor alone first goes on depositing at 400 °C in rev-vdW-DF2. Only bare C atoms and chains become graphite, so any other fragments can jam the face, and delay that by over 100 K. Near or below the simulated amounts of C*, DFT's layers rebuild the face or react, so their saturation is unsure, and a real face may go on reacting.", "rev-vdW-DF2": 0.0, "r²SCAN+rVV10": 0.0, "optB88-vdW": 0.0, "RPBE": 0.0}, {"member": "Al(CH3)2Cl and then H2", "note": "Any metal from the precursor by itself grows at this compound face's rates, though it would soon cover the face, so such growth may be false. The precursor's carbon has no sink in the model's main runs, so any that stays shuts the face, and limits the growth by assumption. A lack of deposition by the precursor alone, or a window's upper end, is therefore no sign that it's stable. In the other limit, if its carbon can also become graphite with no barrier, which may be too easy, the precursor alone first goes on depositing at 400 °C in rev-vdW-DF2. Only bare C atoms and chains become graphite, so any other fragments can jam the face, and delay that by over 100 K. Near or below the simulated amounts of C*, DFT's layers rebuild the face or react, so their saturation is unsure, and a real face may go on reacting.", "rev-vdW-DF2": 0.0, "r²SCAN+rVV10": 0.0, "optB88-vdW": 0.0, "RPBE": 0.0}, {"member": "Al(CH3)3", "note": "Any metal from the precursor by itself grows at this compound face's rates, though it would soon cover the face, so such growth may be false. The precursor's carbon has no sink in the model's main runs, so any that stays shuts the face, and limits the growth by assumption. A lack of deposition by the precursor alone, or a window's upper end, is therefore no sign that it's stable. In the other limit, if its carbon can also become graphite with no barrier, which may be too easy, the precursor alone first goes on depositing at 400 °C in rev-vdW-DF2. Only bare C atoms and chains become graphite, so any other fragments can jam the face, and delay that by over 100 K. Near or below the simulated amounts of C*, DFT's layers rebuild the face or react, so their saturation is unsure, and a real face may go on reacting.", "rev-vdW-DF2": 0.0, "r²SCAN+rVV10": 0.0, "optB88-vdW": 0.0, "RPBE": 0.0}, {"member": "Al(CH3)3 and then H2", "note": "Any metal from the precursor by itself grows at this compound face's rates, though it would soon cover the face, so such growth may be false. The precursor's carbon has no sink in the model's main runs, so any that stays shuts the face, and limits the growth by assumption. A lack of deposition by the precursor alone, or a window's upper end, is therefore no sign that it's stable. In the other limit, if its carbon can also become graphite with no barrier, which may be too easy, the precursor alone first goes on depositing at 400 °C in rev-vdW-DF2. Only bare C atoms and chains become graphite, so any other fragments can jam the face, and delay that by over 100 K. Near or below the simulated amounts of C*, DFT's layers rebuild the face or react, so their saturation is unsure, and a real face may go on reacting.", "rev-vdW-DF2": 0.0, "r²SCAN+rVV10": 0.0, "optB88-vdW": 0.0, "RPBE": 0.0}, {"member": "Al(CH3CH(CH2)CH3)3", "note": "Any metal from the precursor by itself grows at this compound face's rates, though it would soon cover the face, so such growth may be false. The precursor's carbon has no sink in the model's main runs, so any that stays shuts the face, and limits the growth by assumption. A lack of deposition by the precursor alone, or a window's upper end, is therefore no sign that it's stable. In the other limit, if its carbon can also become graphite with no barrier, which may be too easy, the precursor alone first goes on depositing at 400 °C in rev-vdW-DF2. Only bare C atoms and chains become graphite, so any other fragments can jam the face, and delay that by over 100 K. Near or below the simulated amounts of C*, DFT's layers rebuild the face or react, so their saturation is unsure, and a real face may go on reacting.", "rev-vdW-DF2": 0.0, "r²SCAN+rVV10": 0.0, "optB88-vdW": 0.0, "RPBE": 0.0}, {"member": "Al(N(CH3)2)3 and then H2", "note": "Any metal from the precursor by itself grows at this compound face's rates, though it would soon cover the face, so such growth may be false. The precursor's carbon has no sink in the model's main runs, so any that stays shuts the face, and limits the growth by assumption. A lack of deposition by the precursor alone, or a window's upper end, is therefore no sign that it's stable. In the other limit, if its carbon can also become graphite with no barrier, which may be too easy, the precursor alone first goes on depositing at 400 °C in rev-vdW-DF2. Only bare C atoms and chains become graphite, so any other fragments can jam the face, and delay that by over 100 K. Near or below the simulated amounts of C* and N*, DFT's layers rebuild the face or react, so their saturation is unsure, and a real face may go on reacting.", "rev-vdW-DF2": 0.0, "r²SCAN+rVV10": 0.0, "optB88-vdW": 0.0, "RPBE": 0.0}, {"member": "AlCl3 and then H2", "note": "Any metal from the precursor by itself grows at this compound face's rates, though it would soon cover the face, so such growth may be false. The precursor's carbon has no sink in the model's main runs, so any that stays shuts the face, and limits the growth by assumption. A lack of deposition by the precursor alone, or a window's upper end, is therefore no sign that it's stable. In the other limit, if its carbon can also become graphite with no barrier, which may be too easy, the precursor alone first goes on depositing at 400 °C in rev-vdW-DF2. Only bare C atoms and chains become graphite, so any other fragments can jam the face, and delay that by over 100 K. In rev-vdW-DF2 at 375 to 400 °C a dose converts or removes nearly all of the main solid in the one layer within reach, so with a deeper reach it might go on. Near or below the simulated amounts of C* and Cl*, DFT's layers rebuild the face or react, so their saturation is unsure, and a real face may go on reacting.", "rev-vdW-DF2": 0.0, "r²SCAN+rVV10": 0.0, "optB88-vdW": 0.0, "RPBE": 0.0}, {"member": "AlH(CH3)2", "note": "Any metal from the precursor by itself grows at this compound face's rates, though it would soon cover the face, so such growth may be false. The precursor's carbon has no sink in the model's main runs, so any that stays shuts the face, and limits the growth by assumption. A lack of deposition by the precursor alone, or a window's upper end, is therefore no sign that it's stable. In the other limit, if its carbon can also become graphite with no barrier, which may be too easy, the precursor alone first goes on depositing at 400 °C in rev-vdW-DF2. Only bare C atoms and chains become graphite, so any other fragments can jam the face, and delay that by over 100 K. No calculated solid limits how fast AlH3 can leave, so that volatility is assumed. Near or below the simulated amounts of C* and N*, DFT's layers rebuild the face or react, so their saturation is unsure, and a real face may go on reacting.", "rev-vdW-DF2": 0.0, "r²SCAN+rVV10": 0.0, "optB88-vdW": 0.0, "RPBE": 0.0}, {"member": "AlH3(N(CH3)3)", "note": "Any metal from the precursor by itself grows at this compound face's rates, though it would soon cover the face, so such growth may be false. The precursor's carbon has no sink in the model's main runs, so any that stays shuts the face, and limits the growth by assumption. A lack of deposition by the precursor alone, or a window's upper end, is therefore no sign that it's stable. In the other limit, if its carbon can also become graphite with no barrier, which may be too easy, the precursor alone first goes on depositing at 400 °C in rev-vdW-DF2. Only bare C atoms and chains become graphite, so any other fragments can jam the face, and delay that by over 100 K. No calculated solid limits how fast AlH3, AlH2Cl and AlHCl2 can leave, so that volatility is assumed. Near or below the simulated amounts of C* and N*, DFT's layers rebuild the face or react, so their saturation is unsure, and a real face may go on reacting.", "rev-vdW-DF2": 0.0, "r²SCAN+rVV10": 0.0, "optB88-vdW": 0.0, "RPBE": 0.0}, {"member": "AlI3 and then H2", "note": "Any metal from the precursor by itself grows at this compound face's rates, though it would soon cover the face, so such growth may be false. The precursor's carbon has no sink in the model's main runs, so any that stays shuts the face, and limits the growth by assumption. A lack of deposition by the precursor alone, or a window's upper end, is therefore no sign that it's stable. In the other limit, if its carbon can also become graphite with no barrier, which may be too easy, the precursor alone first goes on depositing at 400 °C in rev-vdW-DF2. Only bare C atoms and chains become graphite, so any other fragments can jam the face, and delay that by over 100 K. In rev-vdW-DF2 at 350 to 400 °C a dose converts or removes nearly all of the main solid in the one layer within reach, so with a deeper reach it might go on. Near or below the simulated amounts of C* and I*, DFT's layers rebuild the face or react, so their saturation is unsure, and a real face may go on reacting.", "rev-vdW-DF2": 0.0, "r²SCAN+rVV10": 0.0, "optB88-vdW": 0.0, "RPBE": 0.0}], "agreement": {"margin": 25.0, "all methods but RPBE": {"on_each_member's_sign": {"agree": 0, "disagree": 0, "too_close_to_tell": 10}, "on_each_pair's_order": {"agree": 0, "disagree": 0, "too_close_to_tell": 45}}, "all methods": {"on_each_member's_sign": {"agree": 0, "disagree": 0, "too_close_to_tell": 10}, "on_each_pair's_order": {"agree": 0, "disagree": 0, "too_close_to_tell": 45}}, "r²SCAN+rVV10 against rev-vdW-DF2": {"on_each_member's_sign": {"agree": 0, "disagree": 0, "too_close_to_tell": 10}, "on_each_pair's_order": {"agree": 0, "disagree": 0, "too_close_to_tell": 45}, "mean_difference": 0.0, "mean_absolute_difference_as_percent_of_the_mean_size": null, "mean_absolute_difference_in_changes_between_members_as_percent_of_their_mean_size": null}, "optB88-vdW against rev-vdW-DF2": {"on_each_member's_sign": {"agree": 0, "disagree": 0, "too_close_to_tell": 10}, "on_each_pair's_order": {"agree": 0, "disagree": 0, "too_close_to_tell": 45}, "mean_difference": 0.0, "mean_absolute_difference_as_percent_of_the_mean_size": null, "mean_absolute_difference_in_changes_between_members_as_percent_of_their_mean_size": null}, "RPBE against rev-vdW-DF2": {"on_each_member's_sign": {"agree": 0, "disagree": 0, "too_close_to_tell": 10}, "on_each_pair's_order": {"agree": 0, "disagree": 0, "too_close_to_tell": 45}, "mean_difference": 0.0, "mean_absolute_difference_as_percent_of_the_mean_size": null, "mean_absolute_difference_in_changes_between_members_as_percent_of_their_mean_size": null}}}]}